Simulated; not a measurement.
{"reaction": "MoOF4 + Si(OH)(OSiH3)3 → MoO(OSi(OSiH3)3)F3 + HF", "site": "Si(OH)(OSiH3)3 stands for a lone silanol. The surface is silica.", "what": "Exchange. It breaks Mo–F and H–O, and makes Mo–O and H–F.", "about": "In area-selective deposition, unwanted growth often starts at a few sites or flaws of the surface that should stay bare. This is one first reaction at such a site, of a precursor, a fragment of one, an inhibitor, a co-reactant or a by-product. The second reactant is a small molecule that stands for one site of a surface, and its other groups only cap the bonds that would go on into the solid. It's free in the gas, so it lacks the solid's stiffness, crowding and neighbouring sites, and a cap that bends round and binds can set a value or a trend. Each molecule is taken as a monomer, though some dimerise, as many of Al's do. The entropies and rates are those of two free molecules, so they don't give a chance of sticking to a surface. The reaction was listed by rule, so the same pair may react faster in another way, and its molecules may never have been made. A complex may be held by a cap, and needn't be the lowest. Formulas show which atoms were joined at the start, and no multiple bonds.", "method": {"program": "PySCF 2.15.1, in Gaussian basis sets with density fitting. Elements beyond Kr have scalar-relativistic core potentials, and lighter ones no relativity.", "search": "The learned potential OrbMol-v2 searched each molecule's shapes, conformers and spins. It sought the path from random guesses with the bonds half made, and by drawing the free molecules together, and followed each saddle down on both sides. Isomers of one complex are taken to interconvert freely.", "structures": "The lowest few forms of each molecule and the lowest path's saddles were relaxed in ωB97X-D3(BJ), in def2-TZVP with def2-SVP on C and H. So were that path's intermediates, and the reactants' complex and the deepest one where the potential binds them by over 34 kJ/mol, in one whole spin. That functional also gave the harmonic vibrations (by finite differences), the dipoles, the Mayer bond orders and the Hirshfeld charges, whose free atoms are spherical, spin-restricted Hartree–Fock ones.", "energies": "Single points on those structures in def2-TZVPD, with no counterpoise correction. ωB97M-V is the main method, and each molecule has the spin that is lowest in it. Open shells are unrestricted, and so is a singlet saddle, pair's complex or molecule with a partly filled d shell, where ωB97X-D3(BJ) finds that lower. Those states were tested for stability only in that functional, from which the others start. The d⁰ molecules of Cr, Ru and Os were tested too, unless a doubt says otherwise, but are taken as open shells only where all four functionals prefer that by 8 kJ/mol or more, since exact exchange favours it. Other singlet molecules are restricted and untested. r²SCAN has no exact exchange, and usually puts barriers too low. Spin–orbit coupling is left out, but for the levels of free O, OH and halogen atoms, which are from separate first-order PBE0 runs in our DFT code.", "thermal_terms": "Ideal gases at 1 bar, of rigid rotors with unscaled harmonic vibrations, each in one conformer. The entropy of modes under about 100 cm⁻¹ is damped by Grimme's formula. All the methods share these terms.", "rates": "Transition-state theory from the free reactants over each saddle, with Eckart's tunnelling. That is in series with their meeting, as hard spheres 5 Å across, and with the products' parting, by detailed balance with such a meeting (or for a single product, with its falling apart at kT/h). They're forward rates, in the limit of high pressure, with any complex in a steady state. An error of 10 kJ/mol changes one eightfold at 300 °C. The shared entropies' error can be tenfold too, and isn't in the spread."}, "known_errors": ["Against measurements on small molecules, ωB97M-V missed three of our five marks. Its reaction enthalpies are off by 7 kJ/mol on average (8%) in 27 cases with no transition metal, which passed, and by 20 (24%) in 14 with one, which missed. Its 16 rates of abstraction are off threefold on average, which passed. Its 12 other rates are off twentyfold, and their changes between like cases by 106%, which missed. The worst are its only two of transition metals: Ti(NMe2)4 with NH3 is ten million times too slow, for no known reason, and Fe(CO)4 with H2, which changes spin, 20,000 times too fast. Its 20 activation energies are off by 7 kJ/mol (42%), which missed. In that order CCSD(T), which lacks that Ti case, is off by 6%, 16%, elevenfold, eightfold and 21%. Four more cases have no calculated rate. Nearly all the rates are of silanes and germanes, and none is of Mo, W, Ru, Rh or Ir, nor of an exchange between centres, a silylation, an addition to an oxo or a transfer of O.", "In 47 random cases with a rate, most of them small, a separate search from other random starts gave one over ten times higher in 1 (2%), by 300,000 times, and over ten times lower in 2.", "DFT refines only the potential's lowest saddle for a stage, unless that fails. ", "No site's model was checked against a measurement on a surface. So a small difference between two sites may be chance."], "molecules": {"MoOF4": {"spin": "singlet", "reacting_bonds": ["Mo–F 1.84 Å, order 0.90"], "charges_e": ["Mo +1.13"], "dipole_D": 0.24, "symmetry_number": 4}, "Si(OH)(OSiH3)3": {"spin": "singlet", "reacting_bonds": ["H–O 0.96 Å, order 0.93"], "dipole_D": 0.85, "symmetry_number": 1}, "MoO(OSi(OSiH3)3)F3": {"spin": "singlet", "reacting_bonds": ["Mo–O 1.84 Å, order 0.98"], "charges_e": ["Mo +1.07"], "dipole_D": 2.33, "symmetry_number": 1}, "HF": {"spin": "singlet", "reacting_bonds": ["H–F 0.93 Å, order 0.97"], "dipole_D": 1.9, "symmetry_number": 1}}, "reaction_enthalpy_at_298_K_kJ_mol": {"ωB97M-V": -10.0, "PW6B95-D3(BJ)": -20.9, "PBE0-D3(BJ)": -12.5, "r²SCAN-D4": -5.3, "range": "15.6 kJ/mol, 128% of their mean size", "signs": "agree"}, "of_which_zero_point_kJ_mol": -2.3, "reaction_entropy_at_298_K_J_mol_K": -60.9, "ωB97M-V_reaction_free_energy_at_1_bar_kJ_mol": {"100 °C": 12.7, "200 °C": 18.5, "300 °C": 24.2, "400 °C": 29.8}, "paths": [{"whole_spin": "singlet", "tries": 224, "path": "The lowest found. A lower one may exist.", "stages": [{"saddle_between": "the reactants' complex and the products' complex, by descents on the potential, whose saddle is like this one", "imaginary_mode_cm-1": "745i", "enthalpy_over_the_free_reactants_at_298_K_kJ_mol": {"ωB97M-V": 6.7, "PW6B95-D3(BJ)": 3.6, "PBE0-D3(BJ)": 4.6, "r²SCAN-D4": 1.0, "range": "5.7 kJ/mol, of values near zero", "signs": "too near zero to tell"}, "of_which_zero_point_kJ_mol": -3.3, "entropy_at_298_K_J_mol_K": -204.7, "parting": ["Mo–F 2.17 Å, order 0.45", "H–O 1.16 Å, order 0.49"], "forming": ["Mo–O 2.04 Å, order 0.63", "H–F 1.21 Å, order 0.42"], "charge_on_the_first_reactants_atoms_e": -0.03, "structure_Å": "Mo 0.00 0.00 0.00; F -1.10 1.85 -0.18; F 1.42 0.49 -1.03; F 0.74 0.91 1.43; F -0.97 -0.40 -1.50; O 0.33 -1.52 0.51; O -1.76 0.10 1.02; H -1.77 1.17 0.56; Si -2.27 -0.50 2.48; O -1.30 0.04 3.65; Si 0.17 -0.34 4.29; H 0.91 -1.24 3.37; H -0.05 -1.05 5.58; H 0.92 0.91 4.52; O -2.19 -2.10 2.37; Si -2.35 -3.34 1.30; H -3.62 -4.05 1.57; H -1.21 -4.26 1.49; H -2.35 -2.80 -0.08; O -3.76 0.05 2.71; Si -4.56 0.91 3.88; H -4.33 0.28 5.21; H -4.08 2.31 3.89; H -6.01 0.87 3.54"}], "lowest_complexes_found": [{"what": "the reactants' complex", "enthalpy_over_the_free_reactants_at_298_K_kJ_mol": {"ωB97M-V": -76.4, "PW6B95-D3(BJ)": -77.7, "PBE0-D3(BJ)": -69.3, "r²SCAN-D4": -72.6, "range": "8.4 kJ/mol, 11% of their mean size", "signs": "agree"}, "entropy_at_298_K_J_mol_K": -191.8, "parting": ["Mo–F 1.85 Å, order 0.90", "H–O 0.96 Å, order 0.90"], "forming": ["Mo–O 2.36 Å, order 0.24", "H–F 2.56 Å, order 0.00"], "charge_on_the_first_reactants_atoms_e": -0.07}]}], "rates": {"°C": [100, 200, 300, 400], "log10_rate_constant_cm3_per_molecule_and_s": {"ωB97M-V": [-17.9, -17.7, -17.4, -17.3], "PW6B95-D3(BJ)": [-17.5, -17.3, -17.2, -17.0], "PBE0-D3(BJ)": [-17.7, -17.4, -17.3, -17.1], "r²SCAN-D4": [-17.2, -17.0, -16.9, -16.8], "range": [0.7, 0.7, 0.5, 0.5]}, "ωB97M-V_log10_chance_per_collision": [-8.3, -8.1, -7.9, -7.8], "ωB97M-V_limited_at_300_°C_by": "a saddle", "ωB97M-V_tunnelling_factor_at_the_highest_saddle": [1.5, 1.3, 1.2, 1.1]}, "doubts": ["Some of these results are doubtful; see the notes after them."], "notes_on_the_results": {"doubts": ["In the product the new group has bent back and binds the metal again (Mo–H 2.51 Å, order 0.13), which lowers its enthalpy and entropy. A surface may not allow that, unless it's by a neighbouring group of the site itself."]}, "run_times": ["search over shapes, conformers and spins, with the learned potential OrbMol-v2, 4 runs (2 to 22 atoms): 12 to 97 s each on 4 vCPUs (AMD EPYC, Intel Xeon).", "ωB97X-D3(BJ) relaxations and vibrations, and single points in four functionals, in PySCF (6 atoms): 175 s on 8 vCPUs (AMD EPYC).", "ωB97X-D3(BJ) relaxations and vibrations, and single points in four functionals, in PySCF (18 atoms): 841 s on 16 vCPUs (AMD EPYC).", "ωB97X-D3(BJ) relaxations and vibrations, and single points in four functionals, in PySCF (22 atoms): 4,769 s on 32 vCPUs (AMD EPYC).", "ωB97X-D3(BJ) relaxations and vibrations, and single points in four functionals, in PySCF (2 atoms): 10 s on 4 vCPUs (AMD EPYC).", "search for a reaction's path, with the learned potential OrbMol-v2, 2 runs (24 atoms): 635 to 848 s each on 16 vCPUs (AMD EPYC, Intel Xeon).", "ωB97X-D3(BJ) saddle search and vibrations, and single points in four functionals, in PySCF (24 atoms): 2,883 s on 32 vCPUs (AMD EPYC).", "ωB97X-D3(BJ) relaxation of a complex, its vibrations, and single points in four functionals, in PySCF (24 atoms): 3,640 s on 32 vCPUs (AMD EPYC)."]}